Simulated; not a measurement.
{"formula": "La4AuAl12", "space_group": "Im-3m", "property": "plasma frequency and Fermi velocity", "method": {"name": "r²SCAN", "program": "The DFT code and BoltzTraP2 26.3.1", "known_error": "In our tests on 28 metals, its plasma frequencies missed the measured ones by 13% in the median and were mostly too high, most of all in the magnets Fe and FeSn, at 1.7 and 2.6 times the measured."}, "notes": ["BoltzTraP2 interpolated the bands from 413 irreducible k-points. The sums over the Fermi surface are at 300 K, without spin–orbit coupling. The plasma frequency is Drude's, unscreened. All electrons are taken to have one mean free path λ, which isn't calculated. Correlations that make electrons heavier are left out."], "values": {"plasma_frequency_eV": 3.46, "rms_fermi_velocity_1e5_m_per_s": 5.27, "resistivity_times_mean_free_path_1e-16_ohm_m2": 23.2}, "structure": {"cell": {"a": 8.962}, "sites": [["La", "8c", 0.25, 0.25, 0.25], ["Au", "2a", 0, 0, 0], ["Al", "12d", 0.25, 0, 0.5], ["Al", "12e", 0.3043, 0, 0]], "relaxed_in": "r²SCAN", "starting_structure": "a guess, made by putting other elements into a known structure and scaling its cell"}, "ground_state": {"method": "r²SCAN", "program": "dft", "energy_above_hull_meV_per_atom": 93, "magnetic_order": "none"}, "notes_on_the_results": {"notes": ["On their own k-mesh, these sums have 0.35 states per eV and atom at the Fermi level."]}, "run_times": {"this_property": ["r²SCAN single point with band energies (17 atoms, 5×5×5 k-mesh, bands at 16 k-points): 13 s on 4 vCPUs (AMD EPYC).", "r²SCAN single point with band energies, 8 runs (17 atoms, 5×5×5 k-mesh): from 9 s (bands at 35 k-points) to 24 s (bands at 320 k-points) on 16 vCPUs (AMD EPYC), summing to 2.4 min.", "BoltzTraP2, band interpolation and Boltzmann transport, 5 runs (17 atoms, 8 bands): from 4 s (16 irreducible k-points) to 8 s (413 irreducible k-points) on 4 vCPUs (AMD EPYC), summing to 30 s.", "Together these used 41 vCPU-minutes."]}}